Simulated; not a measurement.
{"material": "I4₁/a BaMoO₄(001) on Aem2 Bi₂TeO₅(100)", "family": "junctions of semiconductors and insulators", "design": {"substrate": "Bi2TeO5", "film": "BaMoO4", "fit": 1}, "method": "One abrupt interface between two stoichiometric slabs in vacuum, at 0 K, with the film strained to the substrate. Indices are on the axes of each space group's standard setting. Each crystal was relaxed beforehand in r²SCAN+rVV10 in VASP. The learned potential PET-MAD ranked its faces and endings, and with D3 chose the arrangement, and but for magnetic metals and some other magnets set the film's thinning and inner displacements and each slab's far face, which DFT holds as they are. r²SCAN+rVV10 in our DFT code (PAW, 480 eV, dipole correction) relaxed up to 6 Å on each side of the interface, and the same atoms of each slab alone, for up to three pairs of endings. The values are those of the pair with the highest work of separation less the cost of its two cuts, which is the potential's less what the bare slabs gain in DFT. Band edges are those of the unstrained bulk crystals in HSE06, plus any spin–orbit shift from r²SCAN in VASP, lined up by the atoms' potentials in each slab's middle, and followed to the interface along any field there.", "check_against_measurements": {"summary": "The valence offsets were compared with published measurements on 103 pairs, whatever face was measured, and the conduction offsets on 40, many of them derived from measured gaps. They were 0.91 and 0.93 eV off (root mean square). Half of the valence offsets were within 0.38 eV, but 19 missed by over 1 eV, and the worst by 3.9 eV. Sorted afterwards, those with a face that is said to be made neutral by a partly filled plane, or with a warning of a field, did no better than predicting no change, and those with a gap of over 6 eV were about 1.2 eV off. The work and the dipole are unchecked. About a fifth of the library was added after this comparison: most of its magnets, ordered alloys and semimetals, every crystal of over 24 atoms, and those with Pr, Nd or a noble gas.", "properties": {"valence offset": {"bar": "missed, with a mean error in a change of 0.92 eV, against a bar of 0.35 and 1.76 for predicting no change", "least_change_taken_as_resolved": "0.95 eV"}, "conduction offset": {"bar": "missed, with a mean error in a change of 0.70 eV, against a bar of 0.35 and 1.42 for predicting no change", "least_change_taken_as_resolved": "0.95 eV"}}}, "known_limit": "Our DFT code often warns that a k-mesh, which is shifted off Γ, lacks the crystal's symmetry. For 107 bulk crystals with that warning, the HSE06 gaps were within 0.1 eV of VASP's. Its effect on the slabs is untested.", "warnings": ["Only those faces of Bi₂TeO₅ that have small cells were tried, so it may have one of lower energy.", "Nothing tests how far the two crystals would react in time, or whether this interface could be grown. Other faces, endings or oxygen contents can give very different values."], "caution": "Some of these results are doubtful; see the notes after them.", "substrate": {"formula": "Bi2TeO5", "space_group": "Aem2", "lattice_lengths_A": [11.521, 16.439, 5.494], "face": "(100)", "cells_in_the_ending": 1, "outer_planes_before_relaxing": "O₂, BiTe₂ at 0.7 Å, O₂ at 1.6 Å, O₂ at 2.3 Å", "on_the_relaxed_bare_face": "each element's outermost atom lies at a depth of 0.0 Å for O, 0.6 Å for Bi and 0.7 Å for Te", "hse06_gap_eV": 3.09, "r2scan_rvv10_gap_without_spin_orbit_coupling_eV": 2.47, "spin_orbit_coupling_included": true, "bare_ionisation_energy_eV": 6.16, "bare_electron_affinity_eV": 3.07}, "film": {"formula": "BaMoO4", "space_group": "I4_1/a", "lattice_lengths_A": [5.588, 5.588, 12.626], "face": "(001)", "cells_in_the_ending": 1, "outer_planes_before_relaxing": "O₂, BaMo at 1.0 Å, O₂ at 2.0 Å", "on_the_relaxed_bare_face": "each element's outermost atom lies at a depth of 0.0 Å for O, 0.9 Å for Ba and 1.0 Å for Mo", "note": "The lattice lengths are the unstrained crystal's, and the bare levels the strained film's.", "hse06_gap_eV": 5.52, "r2scan_rvv10_gap_without_spin_orbit_coupling_eV": 4.45, "spin_orbit_coupling_included": true, "bare_ionisation_energy_eV": 8.02, "bare_electron_affinity_eV": 2.5}, "fit": "3 cells of BaMoO₄(001) on 2 of Bi₂TeO₅(100), with [100] along [001], in 90.3 Å² and 236 atoms; the film is strained by −1.7% and −1.9% in the plane and +2.0% along its normal", "values": {"valence_offset_eV": -1.6, "conduction_offset_eV": 0.84, "work_of_separation_J_per_m2": 0.52, "shortest_distance_across_A": 2.73, "interface_dipole_eV": 0.26, "alignment": "straddling (type I), with the lower conduction edge in Bi₂TeO₅ and the higher valence edge in Bi₂TeO₅"}, "standard_errors": {}, "definitions": {"valence_offset_eV": "The film's valence edge less the substrate's.", "conduction_offset_eV": "The film's conduction edge less the substrate's.", "work_of_separation_J_per_m2": "The energy to part the interface into two relaxed slabs, with the film still strained.", "shortest_distance_across_A": "The shortest distance between an atom of the substrate and one of the film.", "interface_dipole_eV": "How far joining raises the film's levels against the substrate's, from where a common vacuum level puts them."}, "search": ["the learned potential PET-MAD, with D3's dispersion, relaxed 32 placings, and has a work of separation of 0.51 J/m² for this one", "Bi₂TeO₅ ends, before relaxing and in one cell of its face, in O₂, BiTe₂ at 0.7 Å, O₂ at 1.6 Å, O₂ at 2.3 Å", "BaMoO₄ ends, before relaxing and in one cell of its face, in O₂, BaMo at 1.0 Å, O₂ at 2.0 Å"], "other_endings": [], "bonding": "shortest distance across 2.73 Å (O–O, the film's atom first); contacts within 1.17 times their covalent radii and 0.7 Å of both atoms' shortest: Ba–O 4.4 per nm² at 2.80–3.16 Å", "structure": {"cell_A": [[5.494, 0.0, 0.0], [0.0, 16.439, 0.0], [0.0, 0.0, 56.0]], "symbols": "O O Bi Te Te O O O O O Bi Bi Bi O O O O O O Bi Bi Bi O O O O O Te Te Bi O O O O Bi Te Te O O O O O Bi Bi Bi O O O O O O Bi Bi Bi O O O O O Te Te Bi O O O O Bi Te Te O O O O O Bi Bi Bi O O O O O O Bi Bi Bi O O O O O Te Te Bi O O O O Bi Te Te O O O O O Bi Bi Bi O O O O O O Bi Bi Bi O O O O O Te Te Bi O O O O Ba Mo O O O O Ba Mo O O O O Ba Mo O O O O Ba Mo O O O O Ba Mo O O O O Ba Mo O O O O Ba Mo O O O O Ba Mo O O O O Ba Mo O O O O Ba Mo O O O O Ba Mo O O O O Ba Mo O O O O Ba Mo O O O O Ba Mo O O O O Ba Mo O O O O Ba Mo O O O O Ba Mo O O O O Ba Mo O O", "substrate_atoms": 128, "positions_from_the_learned_potential_A": [[1.61, 5.81, 7.46], [1.6, 2.39, 7.46], [0.24, 4.11, 8.04], [2.98, 6.9, 8.15], [2.97, 1.32, 8.15], [4.08, 5.64, 9.0], [4.06, 2.6, 8.99], [2.12, 7.55, 9.68], [2.12, 0.67, 9.68], [0.9, 4.1, 9.98], [2.83, 4.11, 11.02], [0.23, 6.83, 11.14], [0.23, 1.39, 11.14], [1.77, 5.58, 12.19], [1.77, 2.64, 12.19], [4.1, 0.0, 12.4], [1.35, 0.0, 12.4], [4.52, 2.64, 12.61], [4.52, 5.58, 12.61], [2.98, 1.4, 13.67], [2.98, 6.82, 13.67], [0.08, 4.11, 13.79], [3.63, 4.11, 14.81], [4.87, 0.73, 15.13], [4.87, 7.49, 15.13], [1.32, 2.61, 15.81], [1.32, 5.61, 15.81], [0.28, 1.31, 16.66], [0.28, 6.91, 16.66], [2.9, 4.11, 16.74], [4.43, 2.39, 17.41], [4.43, 5.83, 17.41], [1.68, 5.83, 18.92], [1.68, 2.39, 18.92], [0.16, 4.11, 19.59], [3.03, 6.91, 19.67], [3.03, 1.31, 19.67], [4.07, 5.61, 20.51], [4.07, 2.61, 20.51], [2.13, 7.49, 21.19], [2.13, 0.73, 21.19], [0.89, 4.11, 21.51], [2.83, 4.11, 22.54], [0.23, 6.82, 22.66], [0.23, 1.4, 22.66], [1.77, 5.58, 23.71], [1.77, 2.64, 23.71], [4.1, 0.0, 23.92], [1.35, 0.0, 23.92], [4.54, 2.65, 24.12], [4.46, 5.48, 24.01], [3.0, 1.44, 25.21], [2.98, 6.81, 25.16], [0.02, 4.16, 25.31], [3.57, 3.96, 26.28], [4.92, 0.87, 26.64], [5.38, 6.78, 26.26], [1.56, 2.48, 27.49], [2.24, 6.23, 27.79], [0.33, 1.27, 28.24], [0.43, 6.69, 28.07], [3.17, 4.07, 28.29], [4.6, 2.45, 29.09], [5.37, 4.93, 28.41], [4.36, 14.03, 7.46], [4.35, 10.61, 7.46], [2.99, 12.33, 8.04], [0.23, 15.12, 8.15], [0.23, 9.54, 8.15], [1.33, 13.85, 9.0], [1.32, 10.82, 8.99], [4.87, 15.77, 9.68], [4.87, 8.89, 9.68], [3.64, 12.32, 9.98], [0.09, 12.33, 11.02], [2.98, 15.05, 11.14], [2.98, 9.61, 11.14], [4.52, 13.8, 12.19], [4.52, 10.86, 12.19], [1.35, 8.22, 12.4], [4.1, 8.22, 12.4], [1.77, 10.86, 12.61], [1.77, 13.8, 12.61], [0.23, 9.62, 13.67], [0.23, 15.04, 13.67], [2.83, 12.33, 13.79], [0.89, 12.33, 14.81], [2.13, 8.95, 15.13], [2.13, 15.7, 15.13], [4.07, 10.83, 15.81], [4.07, 13.83, 15.81], [3.03, 9.53, 16.66], [3.03, 15.13, 16.66], [0.16, 12.33, 16.74], [1.68, 10.61, 17.41], [1.68, 14.05, 17.41], [4.43, 14.05, 18.92], [4.43, 10.61, 18.92], [2.9, 12.33, 19.59], [0.28, 15.13, 19.67], [0.28, 9.53, 19.67], [1.32, 13.83, 20.51], [1.32, 10.83, 20.51], [4.87, 15.7, 21.19], [4.87, 8.95, 21.19], [3.63, 12.33, 21.51], [0.08, 12.33, 22.54], [2.98, 15.04, 22.66], [2.98, 9.62, 22.66], [4.52, 13.8, 23.71], [4.52, 10.86, 23.71], [1.35, 8.22, 23.92], [4.1, 8.22, 23.92], [1.75, 10.86, 24.15], [1.7, 13.76, 24.1], [0.25, 9.61, 25.16], [0.21, 15.09, 25.15], [2.75, 12.36, 25.36], [0.84, 12.23, 26.38], [2.31, 8.98, 26.48], [2.31, 15.51, 26.36], [3.95, 10.9, 27.47], [3.85, 13.62, 27.7], [2.96, 9.46, 28.17], [2.86, 15.17, 28.12], [0.14, 12.26, 28.33], [1.37, 10.19, 28.88], [1.27, 14.42, 28.81], [1.61, 5.75, 48.54], [4.6, 7.19, 48.54], [3.12, 9.22, 47.6], [0.36, 6.48, 47.54], [5.13, 5.17, 46.57], [1.1, 7.81, 46.6], [3.78, 7.79, 45.37], [2.45, 5.18, 45.38], [0.37, 9.22, 44.39], [3.12, 6.48, 44.38], [1.82, 7.13, 43.38], [4.42, 5.82, 43.38], [4.42, 8.56, 42.17], [1.82, 4.39, 42.18], [0.37, 6.47, 41.17], [3.12, 9.21, 41.17], [2.44, 7.94, 40.15], [3.8, 5.01, 40.16], [1.05, 5.01, 38.96], [5.19, 7.94, 38.96], [3.12, 6.47, 37.95], [0.37, 9.21, 37.94], [4.57, 4.39, 36.94], [1.68, 8.56, 36.94], [1.68, 5.82, 35.73], [4.56, 7.13, 35.73], [3.14, 9.19, 34.78], [0.37, 6.48, 34.72], [5.12, 5.24, 33.7], [0.98, 7.84, 33.74], [3.66, 7.99, 32.33], [2.26, 5.33, 32.81], [0.38, 9.37, 31.49], [2.86, 6.54, 31.67], [1.46, 7.02, 30.7], [3.98, 5.7, 30.63], [1.61, 0.27, 48.54], [4.6, 1.71, 48.54], [3.12, 3.74, 47.6], [0.36, 1.0, 47.54], [5.13, 16.13, 46.57], [1.1, 2.33, 46.6], [3.78, 2.31, 45.37], [2.45, 16.14, 45.38], [0.37, 3.74, 44.39], [3.12, 1.0, 44.38], [1.82, 1.65, 43.38], [4.42, 0.34, 43.38], [4.42, 3.08, 42.17], [1.82, 15.35, 42.18], [0.37, 0.99, 41.17], [3.12, 3.74, 41.17], [2.44, 2.46, 40.15], [3.8, 15.97, 40.16], [1.05, 15.97, 38.96], [5.19, 2.46, 38.96], [3.12, 0.99, 37.95], [0.37, 3.73, 37.94], [4.57, 15.35, 36.94], [1.68, 3.08, 36.94], [1.68, 0.34, 35.73], [4.56, 1.65, 35.73], [3.13, 3.72, 34.75], [0.38, 1.02, 34.72], [5.16, 16.19, 33.72], [0.99, 2.37, 33.75], [3.84, 2.42, 32.39], [2.3, 16.35, 32.72], [0.31, 3.87, 31.38], [3.07, 1.04, 31.59], [1.77, 1.67, 30.56], [4.2, 0.06, 30.66], [1.61, 11.23, 48.54], [4.6, 12.67, 48.54], [3.12, 14.7, 47.6], [0.36, 11.96, 47.54], [5.13, 10.65, 46.57], [1.1, 13.29, 46.6], [3.78, 13.27, 45.37], [2.45, 10.66, 45.38], [0.37, 14.7, 44.39], [3.12, 11.96, 44.38], [1.82, 12.61, 43.38], [4.42, 11.3, 43.38], [4.42, 14.04, 42.17], [1.82, 9.87, 42.18], [0.37, 11.95, 41.17], [3.12, 14.69, 41.17], [2.44, 13.42, 40.15], [3.8, 10.49, 40.16], [1.05, 10.49, 38.96], [5.19, 13.42, 38.96], [3.12, 11.95, 37.95], [0.37, 14.69, 37.94], [4.57, 9.87, 36.94], [1.68, 14.04, 36.94], [1.68, 11.3, 35.73], [4.56, 12.61, 35.73], [3.14, 14.72, 34.75], [0.38, 11.98, 34.74], [5.17, 10.73, 33.7], [1.01, 13.32, 33.76], [3.7, 13.41, 32.29], [2.41, 10.74, 32.78], [0.46, 14.76, 31.52], [2.96, 11.94, 31.62], [1.48, 12.38, 30.79], [4.07, 11.13, 30.49]], "relaxed_positions_A": [[1.61, 5.81, 7.46], [1.6, 2.39, 7.46], [0.24, 4.11, 8.04], [2.98, 6.9, 8.15], [2.97, 1.32, 8.15], [4.08, 5.64, 9.0], [4.06, 2.6, 8.99], [2.12, 7.55, 9.68], [2.12, 0.67, 9.68], [0.9, 4.1, 9.98], [2.83, 4.11, 11.02], [0.23, 6.83, 11.14], [0.23, 1.39, 11.14], [1.77, 5.58, 12.19], [1.77, 2.64, 12.19], [4.1, 0.0, 12.4], [1.35, 0.0, 12.4], [4.52, 2.64, 12.61], [4.52, 5.58, 12.61], [2.98, 1.4, 13.67], [2.98, 6.82, 13.67], [0.08, 4.11, 13.79], [3.63, 4.11, 14.81], [4.87, 0.73, 15.13], [4.87, 7.49, 15.13], [1.32, 2.61, 15.81], [1.32, 5.61, 15.81], [0.28, 1.31, 16.66], [0.28, 6.91, 16.66], [2.9, 4.11, 16.74], [4.43, 2.39, 17.41], [4.43, 5.83, 17.41], [1.68, 5.83, 18.92], [1.68, 2.39, 18.92], [0.16, 4.11, 19.59], [3.03, 6.91, 19.67], [3.03, 1.31, 19.67], [4.07, 5.61, 20.51], [4.07, 2.61, 20.51], [2.13, 7.49, 21.19], [2.13, 0.73, 21.19], [0.89, 4.11, 21.51], [2.83, 4.11, 22.54], [0.23, 6.82, 22.66], [0.23, 1.4, 22.66], [1.77, 5.58, 23.71], [1.77, 2.64, 23.71], [4.1, 0.0, 23.92], [1.35, 0.0, 23.92], [4.54, 2.65, 24.13], [4.46, 5.49, 24.02], [3.0, 1.44, 25.2], [2.98, 6.8, 25.16], [0.02, 4.16, 25.31], [3.56, 3.98, 26.27], [4.92, 0.89, 26.65], [5.39, 6.8, 26.27], [1.55, 2.48, 27.5], [2.23, 6.26, 27.83], [0.32, 1.28, 28.24], [0.42, 6.7, 28.07], [3.17, 4.07, 28.28], [4.61, 2.46, 29.09], [5.36, 4.95, 28.4], [4.36, 14.03, 7.46], [4.35, 10.61, 7.46], [2.99, 12.33, 8.04], [0.23, 15.12, 8.15], [0.23, 9.54, 8.15], [1.33, 13.85, 9.0], [1.32, 10.82, 8.99], [4.87, 15.77, 9.68], [4.87, 8.89, 9.68], [3.64, 12.32, 9.98], [0.09, 12.33, 11.02], [2.98, 15.05, 11.14], [2.98, 9.61, 11.14], [4.52, 13.8, 12.19], [4.52, 10.86, 12.19], [1.35, 8.22, 12.4], [4.1, 8.22, 12.4], [1.77, 10.86, 12.61], [1.77, 13.8, 12.61], [0.23, 9.62, 13.67], [0.23, 15.04, 13.67], [2.83, 12.33, 13.79], [0.89, 12.33, 14.81], [2.13, 8.95, 15.13], [2.13, 15.7, 15.13], [4.07, 10.83, 15.81], [4.07, 13.83, 15.81], [3.03, 9.53, 16.66], [3.03, 15.13, 16.66], [0.16, 12.33, 16.74], [1.68, 10.61, 17.41], [1.68, 14.05, 17.41], [4.43, 14.05, 18.92], [4.43, 10.61, 18.92], [2.9, 12.33, 19.59], [0.28, 15.13, 19.67], [0.28, 9.53, 19.67], [1.32, 13.83, 20.51], [1.32, 10.83, 20.51], [4.87, 15.7, 21.19], [4.87, 8.95, 21.19], [3.63, 12.33, 21.51], [0.08, 12.33, 22.54], [2.98, 15.04, 22.66], [2.98, 9.62, 22.66], [4.52, 13.8, 23.71], [4.52, 10.86, 23.71], [1.35, 8.22, 23.92], [4.1, 8.22, 23.92], [1.75, 10.86, 24.15], [1.7, 13.76, 24.1], [0.24, 9.61, 25.15], [0.21, 15.08, 25.14], [2.75, 12.35, 25.35], [0.84, 12.24, 26.37], [2.34, 8.98, 26.47], [2.32, 15.48, 26.37], [3.93, 10.93, 27.5], [3.94, 13.68, 27.71], [2.97, 9.45, 28.16], [2.91, 15.2, 28.11], [0.14, 12.25, 28.32], [1.38, 10.15, 28.87], [1.38, 14.39, 28.84], [1.62, 5.74, 48.51], [4.62, 7.18, 48.51], [3.14, 9.21, 47.57], [0.38, 6.47, 47.51], [5.14, 5.16, 46.54], [1.12, 7.8, 46.57], [3.8, 7.78, 45.34], [2.47, 5.17, 45.35], [0.39, 9.21, 44.35], [3.14, 6.47, 44.35], [1.83, 7.12, 43.35], [4.44, 5.81, 43.35], [4.44, 8.55, 42.14], [1.83, 4.38, 42.14], [0.39, 6.46, 41.13], [3.14, 9.2, 41.14], [2.45, 7.93, 40.12], [3.82, 5.0, 40.12], [1.07, 5.0, 38.93], [5.2, 7.93, 38.93], [3.14, 6.46, 37.92], [0.39, 9.2, 37.91], [4.58, 4.38, 36.91], [1.69, 8.55, 36.91], [1.69, 5.81, 35.7], [4.58, 7.12, 35.7], [3.17, 9.18, 34.74], [0.39, 6.48, 34.69], [5.12, 5.25, 33.66], [0.99, 7.84, 33.72], [3.67, 8.0, 32.3], [2.26, 5.35, 32.83], [0.4, 9.38, 31.45], [2.86, 6.54, 31.67], [1.46, 7.01, 30.7], [3.95, 5.67, 30.62], [1.62, 0.26, 48.51], [4.62, 1.7, 48.51], [3.14, 3.73, 47.57], [0.38, 0.99, 47.51], [5.14, 16.12, 46.54], [1.12, 2.32, 46.57], [3.8, 2.3, 45.34], [2.47, 16.13, 45.35], [0.39, 3.73, 44.35], [3.14, 0.99, 44.35], [1.83, 1.64, 43.35], [4.44, 0.33, 43.35], [4.44, 3.07, 42.14], [1.83, 15.34, 42.14], [0.39, 0.98, 41.13], [3.14, 3.72, 41.14], [2.45, 2.45, 40.12], [3.82, 15.96, 40.12], [1.07, 15.96, 38.93], [5.2, 2.45, 38.93], [3.14, 0.98, 37.92], [0.39, 3.72, 37.91], [4.58, 15.34, 36.91], [1.69, 3.07, 36.91], [1.69, 0.33, 35.7], [4.58, 1.64, 35.7], [3.16, 3.72, 34.72], [0.4, 1.02, 34.69], [5.16, 16.2, 33.67], [1.0, 2.38, 33.72], [3.87, 2.43, 32.39], [2.3, 16.37, 32.74], [0.32, 3.87, 31.33], [3.08, 1.04, 31.6], [1.79, 1.67, 30.57], [4.18, 0.04, 30.67], [1.62, 11.22, 48.51], [4.62, 12.66, 48.51], [3.14, 14.69, 47.57], [0.38, 11.95, 47.51], [5.14, 10.64, 46.54], [1.12, 13.28, 46.57], [3.8, 13.26, 45.34], [2.47, 10.65, 45.35], [0.39, 14.69, 44.35], [3.14, 11.95, 44.35], [1.83, 12.6, 43.35], [4.44, 11.29, 43.35], [4.44, 14.03, 42.14], [1.83, 9.86, 42.14], [0.39, 11.94, 41.13], [3.14, 14.68, 41.14], [2.45, 13.41, 40.12], [3.82, 10.48, 40.12], [1.07, 10.48, 38.93], [5.2, 13.41, 38.93], [3.14, 11.94, 37.92], [0.39, 14.68, 37.91], [4.58, 9.86, 36.91], [1.69, 14.03, 36.91], [1.69, 11.29, 35.7], [4.58, 12.6, 35.7], [3.16, 14.71, 34.7], [0.4, 11.97, 34.7], [5.17, 10.74, 33.66], [1.01, 13.33, 33.74], [3.69, 13.44, 32.24], [2.4, 10.78, 32.83], [0.49, 14.77, 31.48], [2.94, 11.94, 31.62], [1.45, 12.33, 30.8], [4.03, 11.09, 30.51]], "largest_force_eV_per_A": 0.069}, "notes_on_the_results": {"warnings": ["The joined cell has rearranged, moving an atom of O in Bi₂TeO₅ by 1.4 Å, and another search could end elsewhere."]}, "run_times": ["structure search with the learned potential PET-MAD and D3 (236 atoms): 580 s on 16 vCPUs (AMD EPYC).", "r²SCAN+rVV10 potentials and edges of a bulk crystal in our DFT code, 2 runs (12 to 32 atoms): 6 to 11 s each on 16 vCPUs (AMD EPYC).", "HSE06 band edges of a bulk crystal in our DFT code (32 atoms): 25 s on 60 vCPUs (AMD EPYC).", "HSE06 band edges of a bulk crystal in our DFT code (12 atoms): 9 s on 16 vCPUs (AMD EPYC).", "r²SCAN+rVV10 relaxation of a slab in our DFT code, 3 runs (108 to 236 atoms): 48 to 1,104 s each on 16 vCPUs (AMD EPYC).", "r²SCAN+rVV10 single point of a slab in our DFT code, 3 runs (108 to 236 atoms): 71 to 476 s each on 16 vCPUs (AMD EPYC, Intel Xeon)."]}